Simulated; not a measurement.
{"formula": "BaGa4O7", "space_group": "P6_3/m", "property": "phonon spectrum", "method": {"name": "harmonic phonons by finite displacements in r²SCAN", "program": "The DFT code for the forces and phonopy 4.13 for the interpolation, with our own scripts for the force constants and sums", "known_error": "In our tests of r²SCAN on insulators without moments, the highest optical frequency at Γ, without any longitudinal shift, was typically 1.3% from the measured one (91 crystals) and the entropy at 298 K 1.2% (62), with nine in ten within about 6 and 4%, but one soft polar mode was 30% too low."}, "notes": ["The force constants are from frozen waves at 8 distinct wavevectors, on a superlattice that is at least 17 Å across.", "The LO–TO splitting is from Born charges and ε∞ found by perturbation theory with r²SCAN.", "The sums over the modes are given whether or not the crystal survives to each temperature, and leave out anharmonicity and thermal expansion.", "An instability between the calculated wavevectors could be missed, as could a weak one to a uniform strain.", "The Debye temperature is that of a Debye spectrum with the same mean frequency, and can lie far from the usual one, which rests on the sound waves.", "The dispersion's lines are in the reciprocal axes of the conventional cell, and run from Γ up to the wave that doubles the primitive cell. A point with * is interpolated, which is least sure for the lowest branches, and can make a real mode imaginary. At ζ = 0 the longitudinal modes have their shift for that direction.", "The remaining notes are on the crystal's structure and ground state.", "The gap in r²SCAN is typically 20 to 30% too narrow, by our tests."], "caution": "The crystal's structure or ground state is in some doubt; see the notes after the results.", "structure": {"cell": {"a": 5.08, "c": 13.707}, "sites": [["Ba", "2c", "1/3", "2/3", 0.25], ["Ga", "4e", 0, 0, 0.115], ["Ga", "4f", "1/3", "2/3", 0.5067], ["O", "2a", 0, 0, 0.25], ["O", "12i", 0.0076, 0.3557, 0.081]], "relaxed_in": "r²SCAN", "starting_structure": "a guess, made by putting other elements into another crystal's structure, and relaxing or resizing it with learned potentials"}, "values": {"has_imaginary_modes": false, "highest_frequency_cm-1": 819, "optical_frequencies_at_gamma_cm-1": [66, 66, 76, 76, 99, 99, 135, 136, 148, 165, 165, 173, 174, 175, 175, 176, 176, 190, 193, 202, 202, 260, 260, 262, 262, 262, 262, 266, 266, 286, 300, 332, 332, 343, 343, 343, 343, 349, 349, 389, 421, 421, 422, 422, 450, 450, 451, 451, 452, 454, 477, 490, 498, 546, 553, 598, 611, 611, 611, 611, 683, 683, 683, 683, 692, 711, 715, 794, 819], "frequencies_at_zone_boundary_cm-1": {"A": [39, 39, 39, 39, 81, 81, 93, 93, 93, 93, 152, 152, 166, 166, 166, 166, 174, 174, 193, 193, 193, 193, 210, 210, 260, 260, 260, 260, 265, 265, 265, 265, 293, 293, 336, 336, 336, 336, 348, 348, 348, 348, 422, 422, 422, 422, 451, 451, 451, 451, 453, 453, 474, 474, 494, 494, 550, 550, 611, 611, 611, 611, 683, 683, 683, 683, 690, 690, 713, 713, 818, 818], "M": [77, 78, 93, 94, 94, 95, 105, 135, 137, 142, 144, 147, 159, 163, 164, 174, 176, 176, 185, 187, 192, 197, 204, 207, 213, 219, 235, 242, 249, 274, 274, 280, 294, 306, 322, 332, 334, 353, 364, 374, 379, 380, 386, 386, 402, 421, 426, 426, 430, 435, 475, 484, 488, 498, 502, 521, 525, 538, 603, 604, 612, 619, 622, 672, 679, 695, 703, 712, 720, 723, 793, 801], "L": [78, 78, 89, 89, 99, 99, 122, 122, 134, 134, 144, 144, 164, 164, 169, 169, 179, 179, 184, 184, 195, 195, 205, 205, 215, 215, 239, 239, 256, 256, 287, 287, 296, 296, 326, 326, 344, 344, 372, 372, 377, 377, 384, 384, 414, 414, 425, 425, 433, 433, 479, 479, 492, 492, 510, 510, 535, 535, 604, 604, 614, 614, 642, 642, 693, 693, 708, 708, 722, 722, 797, 797]}, "dispersion_cm-1": {"(ζ, 0, 0)": {"ζ = 0": [0, 0, 0, 66, 66, 76, 76, 99, 105, 135, 136, 148, 165, 165, 173, 174, 175, 176, 176, 186, 190, 193, 202, 202, 260, 260, 262, 262, 262, 262, 266, 274, 286, 300, 332, 332, 343, 343, 343, 349, 349, 373, 389, 421, 421, 423, 423, 450, 451, 451, 452, 454, 477, 490, 498, 534, 546, 553, 598, 611, 611, 611, 683, 683, 683, 683, 692, 703, 711, 715, 794, 819], "ζ = 1/4*": [59, 61, 76, 81, 88, 100, 106, 107, 123, 128, 138, 145, 155, 166, 171, 178, 180, 181, 188, 192, 194, 195, 209, 212, 218, 224, 225, 230, 276, 280, 282, 286, 290, 304, 317, 331, 334, 350, 355, 367, 369, 380, 383, 396, 415, 421, 423, 425, 445, 455, 468, 482, 488, 491, 504, 531, 533, 546, 598, 612, 613, 617, 628, 677, 682, 689, 700, 712, 716, 721, 793, 808], "ζ = 1/2": [77, 78, 93, 94, 94, 95, 105, 135, 137, 142, 144, 147, 159, 163, 164, 174, 176, 176, 185, 187, 192, 197, 204, 207, 213, 219, 235, 242, 249, 274, 274, 280, 294, 306, 322, 332, 334, 353, 364, 374, 379, 380, 386, 386, 402, 421, 426, 426, 430, 435, 475, 484, 488, 498, 502, 521, 525, 538, 603, 604, 612, 619, 622, 672, 679, 695, 703, 712, 720, 723, 793, 801]}, "(ζ, ζ, 0)": {"ζ = 0": [0, 0, 0, 66, 66, 76, 76, 99, 105, 135, 136, 148, 165, 165, 173, 174, 175, 176, 176, 186, 190, 193, 202, 202, 260, 260, 262, 262, 262, 262, 266, 274, 286, 300, 332, 332, 343, 343, 343, 349, 349, 373, 389, 421, 421, 423, 423, 450, 451, 451, 452, 454, 477, 490, 498, 534, 546, 553, 598, 611, 611, 611, 683, 683, 683, 683, 692, 703, 711, 715, 794, 819], "ζ = 1/3": [80, 80, 93, 93, 95, 95, 114, 114, 140, 147, 152, 152, 153, 155, 155, 165, 165, 169, 173, 173, 186, 186, 206, 206, 220, 220, 262, 263, 268, 274, 274, 275, 275, 290, 320, 334, 352, 352, 362, 370, 376, 376, 396, 396, 408, 408, 421, 427, 436, 437, 470, 470, 477, 477, 517, 517, 533, 533, 608, 608, 610, 610, 621, 666, 683, 710, 710, 712, 712, 714, 792, 800], "ζ = 1/2": [77, 78, 93, 94, 94, 95, 105, 135, 137, 142, 144, 147, 159, 163, 164, 174, 176, 176, 185, 187, 192, 197, 204, 207, 213, 219, 235, 242, 249, 274, 274, 280, 294, 306, 322, 332, 334, 353, 364, 374, 379, 380, 386, 386, 402, 421, 426, 426, 430, 435, 475, 484, 488, 498, 502, 521, 525, 538, 603, 604, 612, 619, 622, 672, 679, 695, 703, 712, 720, 723, 793, 801]}, "(0, 0, ζ)": {"ζ = 0": [0, 0, 0, 66, 66, 76, 76, 99, 99, 136, 146, 148, 165, 165, 173, 174, 175, 175, 176, 176, 193, 202, 202, 222, 260, 260, 262, 262, 262, 262, 266, 266, 286, 300, 332, 332, 343, 343, 343, 343, 349, 349, 421, 421, 423, 423, 450, 450, 451, 451, 452, 454, 471, 477, 490, 498, 547, 553, 611, 611, 611, 611, 683, 683, 683, 683, 689, 692, 711, 715, 818, 819], "ζ = 1/4*": [20, 20, 42, 56, 56, 84, 84, 98, 98, 116, 148, 153, 165, 165, 170, 170, 173, 175, 184, 184, 198, 200, 200, 219, 260, 260, 261, 261, 263, 263, 265, 265, 288, 298, 333, 333, 339, 339, 346, 346, 349, 349, 421, 421, 422, 422, 450, 450, 451, 451, 452, 453, 472, 476, 492, 497, 548, 552, 611, 611, 611, 611, 683, 683, 683, 683, 689, 692, 711, 715, 818, 819], "ζ = 1/2": [39, 39, 39, 39, 81, 81, 93, 93, 93, 93, 152, 152, 166, 166, 166, 166, 174, 174, 193, 193, 193, 193, 210, 210, 260, 260, 260, 260, 265, 265, 265, 265, 293, 293, 336, 336, 336, 336, 348, 348, 348, 348, 422, 422, 422, 422, 451, 451, 451, 451, 453, 453, 474, 474, 494, 494, 550, 550, 611, 611, 611, 611, 683, 683, 683, 683, 690, 690, 713, 713, 818, 818]}}, "density_of_states": {"bin_width_cm-1": 50, "percent_of_modes": [0, 8, 7, 14, 8, 8, 6, 9, 8, 6, 5, 0, 7, 4, 6, 2, 1]}, "mean_frequency_cm-1": 359, "mean_frequency_by_element_cm-1": {"Ba": 101, "Ga": 249, "O": 458}, "debye_temperature_of_the_mean_frequency_K": 688, "widest_gap_cm-1": 69, "branch_groups": [{"branches": 34, "range_cm-1": [0, 306], "kinetic_energy_percent": {"Ga": 55, "O": 28, "Ba": 18}}, {"branches": 24, "range_cm-1": [316, 553], "kinetic_energy_percent": {"O": 82, "Ga": 18}}, {"branches": 12, "range_cm-1": [598, 723], "kinetic_energy_percent": {"O": 91}}, {"branches": 2, "range_cm-1": [792, 819], "kinetic_energy_percent": {"O": 95}}], "zero_point_energy_meV_per_atom": 66.7, "vibrational_free_energy_meV_per_atom": {"50 K": 67, "100 K": 65, "200 K": 56, "298 K": 39, "600 K": -47, "1000 K": -217}, "vibrational_entropy_J_per_K_mol_atoms": {"50 K": 1.2, "100 K": 4.8, "200 K": 12.7, "298 K": 19.5, "600 K": 34.5, "1000 K": 46.6}, "isochoric_heat_capacity_J_per_K_mol_atoms": {"50 K": 2.9, "100 K": 7.9, "200 K": 15.1, "298 K": 19.0, "600 K": 23.1, "1000 K": 24.2}, "isochoric_specific_heat_at_298_K_J_per_g_K": 0.432, "mean_on_site_force_constant_N_per_m": {"Ba": 98, "Ga": 326, "O": 231}, "rms_displacement_along_one_axis_at_298_K_Å": {"Ba": 0.083, "Ga": 0.063, "O": 0.079}, "rms_displacement_along_one_axis_at_0_K_Å": {"Ba": 0.037, "Ga": 0.035, "O": 0.055}, "rms_displacement_by_axis_at_298_K_Å": {"Ba": {"c": 0.073, "perpendicular to c": 0.088}, "Ga": {"c": 0.064, "perpendicular to c": 0.062}, "O": {"c": 0.078, "perpendicular to c": 0.079}}}, "ground_state": {"method": "r²SCAN", "program": "dft", "energy_above_hull_meV_per_atom": 0, "magnetic_order": "none"}, "notes_on_the_results": {"notes": ["The optical frequencies at Γ are without the shift of the longitudinal modes, which takes none above the highest.", "The zone's boundary is listed only where a wave doubles the cell. The softest mode there has 53% of its kinetic energy on Ga, 27% on Ba and 20% on O, and moves the atoms mostly perpendicular to c.", "The remaining notes are on the crystal's structure and ground state.", "Learned potentials relaxed some other structures of this formula and put them higher, and DFT didn't calculate them, so one may still be lower."]}, "run_times": {"this_property": ["r²SCAN single point (24 atoms, 72 k-points): 20 s on 4 vCPUs (AMD EPYC).", "r²SCAN single point, 20 runs: from 13 s (24 atoms, 72 k-points) to 31 s (48 atoms, 36 k-points) on 16 vCPUs (AMD EPYC), summing to 6.5 min.", "r²SCAN single point, 95 runs: from 20 s (48 atoms, 36 k-points) to 2.8 min (144 atoms, 12 k-points) on 16 vCPUs, summing to 92 min.", "r²SCAN DFPT permittivity and Born charges with their ground state (24 atoms, 50 k-points, further k-points of its own for the field's response): 26 s on 16 vCPUs (AMD EPYC).", "phonopy, phonon spectrum and thermal properties from given force constants (24 atoms): 6 s on 4 vCPUs (AMD EPYC).", "phonopy, phonon density of states from given force constants (24 atoms): 4 s on 4 vCPUs (AMD EPYC).", "phonopy, phonon dispersion from given force constants (24 atoms): 2 s on 4 vCPUs (AMD EPYC).", "Together these used 26 vCPU-hours."]}}